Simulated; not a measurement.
{"material": "Fm-3m Au(100) on Fddd Sc₂S₃(001)", "family": "metals on semiconductors and insulators", "design": {"substrate": "Sc2S3", "film": "Au", "fit": 1}, "method": "One abrupt interface between two stoichiometric slabs in vacuum, at 0 K, with the film strained to the substrate. Each crystal was relaxed beforehand in r²SCAN+rVV10 in VASP. The learned potential PET-MAD ranked its faces and endings, and with D3 chose the arrangement, and but for a ferromagnet set the film's thinning and inner displacements and each slab's far face, which DFT holds as they are. r²SCAN+rVV10 in our DFT code (PAW, 480 eV, dipole correction) relaxed up to 6 Å on each side of the interface, and the same atoms of each slab alone, for up to three pairs of endings. The values are those of the pair with the highest work of separation less what its two cuts cost in the potential. Band edges are those of the unstrained bulk crystals in HSE06, plus any spin–orbit shift from r²SCAN in VASP, lined up by the atoms' potentials in each slab's middle, and followed to the interface along any field there.", "check_against_measurements": {"summary": "The barriers were compared with published measurements on 249 pairs, whatever face was measured and with a pair's two barriers related by its measured gap, and were 0.45 eV off for electrons and 0.53 for holes (root mean square), with the largest misses on wide gaps. Their differences between two substrates under one metal beat predicting none, though for electrons only narrowly without the gaps of over 5 eV, but those between two metals on one substrate didn't: they were 0.44 eV off against 0.38, though 70% of those measured at 0.2 eV or more had the right sign. The works were compared with those of 62 pairs, mostly from liquid drops on ceramics or glass and then raised by 28% (the median by which the solid metals' calculated surface energies exceed their liquids' measured surface tensions), and were 0.76 J/m² too high on average, most of all on nitrides, SiC and diamond, and their differences were worse than predicting none (1.04 against 0.54 J/m²). The dipole is unchecked. Where two metals' barriers were calculated to differ by 0.65 eV or more, the measured difference was typically a third of that, so a ranking of metals is the calculation's, and may not hold in real contacts. The 25 electron barriers that were calculated at 0.6 eV or less, with 1.5 eV or more for holes, were 0.5 eV too low on average. About a fifth of the library was added after this comparison: most of its magnets, ordered alloys and semimetals, every crystal of over 24 atoms, and those with Pr, Nd or a noble gas. Eleven electron barriers with those metals, seven of them Cr's, were then 0.77 eV off, or 0.43 without Cr on BN, which was 2.2 eV too low. Three more were stopped unfinished.", "properties": {"electron barrier": {"bar": "missed, with an error in a change of substrate of 0.63 eV, against a bar of 0.40 and 1.31 for predicting no change", "least_change_taken_as_resolved": "0.65 eV"}, "hole barrier": {"bar": "missed, with an error in a change of substrate of 0.80 eV, against a bar of 0.40 and 1.71 for predicting no change", "least_change_taken_as_resolved": "0.8 eV"}}, "failed": {"a barrier's change between two metals on one substrate": "an error of 0.44 eV, against a bar of 0.40 and 0.38 for predicting no change", "work of separation": "an error in a change of 1.04 J/m², against a bar of 0.45 and 0.54 for predicting no change"}}, "warnings": ["Nothing tests whether the two crystals would react, or whether this interface could be grown. Other faces, endings or oxygen contents can give very different values."], "caution": "Some of these results are doubtful; see the notes after them.", "substrate": {"formula": "Sc2S3", "space_group": "Fddd", "lattice_lengths_A": [7.385, 10.382, 22.053], "face": "(001)", "cells_in_the_ending": 1, "outer_planes_before_relaxing": "ScS₂, Sc₂S₂ at 1.8 Å", "hse06_gap_eV": 1.93, "spin_orbit_coupling_included": false, "bare_ionisation_energy_eV": 6.01, "bare_electron_affinity_eV": 4.08}, "film": {"formula": "Au", "space_group": "Fm-3m", "lattice_lengths_A": [4.112, 4.112, 4.112], "face": "(100)", "cells_in_the_ending": 1, "outer_planes_before_relaxing": "Au, Au at 2.1 Å", "bare_work_function_eV": 5.16}, "fit": "9 cells of Au(100) on 2 of Sc₂S₃(001), with [013] along [110], in 76.7 Å² and 134 atoms; the film is strained by +3.3% and −2.4% in the plane and −0.6% along its normal", "values": {"electron_barrier_eV": 0.32, "hole_barrier_eV": 1.61, "work_of_separation_J_per_m2": 0.99, "shortest_distance_across_A": 2.51, "interface_dipole_eV": 0.76}, "standard_errors": {"electron_barrier_eV": 0.2, "hole_barrier_eV": 0.2}, "definitions": {"electron_barrier_eV": "The substrate's conduction edge less the Fermi level.", "hole_barrier_eV": "The Fermi level less the substrate's valence edge.", "work_of_separation_J_per_m2": "The energy to part the interface into two relaxed slabs, with the film still strained.", "shortest_distance_across_A": "The shortest distance between an atom of the substrate and one of the film.", "interface_dipole_eV": "How far joining raises the film's levels against the substrate's, from where a common vacuum level puts them.", "standard_errors": "Rough allowances for tied endings, a field in a slab or charge in r²SCAN's bands. They aren't statistical, and leave out the method's own error."}, "search": ["the learned potential PET-MAD, with D3's dispersion, relaxed 32 placings, and has a work of separation of 1.05 J/m² for this one", "Sc₂S₃ ends, before relaxing and in one cell of its face, in ScS₂, Sc₂S₂ at 1.8 Å"], "other_endings": [], "bonding": "shortest distance across 2.51 Å (Au–S, the film's atom first); contacts within 1.17 times their covalent radii and 0.7 Å of both atoms' shortest: Au–S 6.5 per nm² at 2.51–2.77 Å, Au–Sc 5.2 per nm² at 2.75–2.98 Å", "structure": {"cell_A": [[6.371, 0.0, 0.0], [-2.191, 12.036, 0.0], [0.0, 0.0, 46.08]], "symbols": "Sc S S Sc S S Sc S S Sc Sc S S Sc S S Sc S S Sc Sc S S Sc S S Sc S S Sc Sc S S Sc S S Sc S S Sc Sc S S Sc S S Sc S S Sc Sc S S Sc S S Sc S S Sc Sc S S Sc S S Sc S S Sc Sc S S Sc S S Sc S S Sc Au Au Au Au Au Au Au Au Au Au Au Au Au Au Au Au Au Au Au Au Au Au Au Au Au Au Au Au Au Au Au Au Au Au Au Au Au Au Au Au Au Au Au Au Au Au Au Au Au Au Au Au Au Au", "substrate_atoms": 80, "positions_from_the_learned_potential_A": [[4.23, 3.01, 7.0], [-0.17, 4.43, 6.73], [2.26, 1.59, 6.73], [1.04, 3.01, 8.47], [5.28, 1.5, 8.6], [3.17, 4.52, 8.6], [5.27, 6.02, 8.51], [2.13, 1.57, 10.33], [-0.04, 4.45, 10.34], [4.23, 3.01, 10.45], [1.04, 3.01, 12.21], [3.16, 4.45, 12.27], [5.3, 1.57, 12.27], [6.37, 0.0, 14.0], [0.01, 4.47, 14.06], [2.08, 1.55, 14.06], [4.23, 3.01, 14.11], [5.36, 1.48, 15.84], [3.1, 4.54, 15.84], [1.04, 3.01, 15.9], [6.37, 0.0, 17.73], [2.05, 1.53, 17.78], [0.04, 4.49, 17.78], [3.19, 0.0, 19.52], [3.13, 4.56, 19.57], [5.33, 1.46, 19.57], [1.04, 3.01, 19.62], [-0.03, 4.58, 21.36], [2.12, 1.44, 21.36], [-0.0, 0.0, 21.42], [3.19, 0.0, 23.22], [5.29, 1.44, 23.3], [3.18, 4.55, 23.27], [4.21, 3.0, 25.05], [2.15, 1.45, 25.12], [-0.06, 4.53, 25.06], [2.1, 6.0, 25.06], [3.19, 4.55, 26.86], [5.22, 1.53, 26.85], [-1.07, 6.05, 26.73], [-0.05, 9.03, 7.0], [1.92, 10.45, 6.73], [4.35, 7.61, 6.73], [3.13, 9.03, 8.47], [1.0, 7.52, 8.6], [-1.11, 10.53, 8.6], [3.18, 0.0, 8.51], [4.22, 7.59, 10.33], [2.05, 10.47, 10.34], [-0.05, 9.03, 10.45], [3.13, 9.03, 12.21], [-1.12, 10.47, 12.27], [1.02, 7.59, 12.27], [2.09, 6.02, 14.0], [2.1, 10.48, 14.06], [4.17, 7.57, 14.06], [-0.05, 9.03, 14.11], [1.08, 7.5, 15.84], [-1.18, 10.55, 15.84], [3.13, 9.03, 15.9], [2.09, 6.02, 17.73], [4.14, 7.54, 17.78], [2.13, 10.51, 17.78], [5.27, 6.02, 19.52], [-1.15, 10.58, 19.57], [1.05, 7.48, 19.57], [3.13, 9.03, 19.62], [2.06, 10.6, 21.36], [4.2, 7.46, 21.36], [2.09, 6.02, 21.42], [-1.09, 6.01, 23.18], [1.01, 7.46, 23.27], [-1.11, 10.6, 23.3], [-0.04, 9.03, 25.02], [4.23, 7.5, 25.04], [2.04, 10.55, 25.09], [0.0, 0.01, 25.13], [-1.06, 10.5, 26.85], [1.02, 7.48, 26.8], [1.0, 11.98, 26.84], [4.83, 0.62, 39.35], [-1.84, 11.98, 37.32], [4.83, 0.63, 35.27], [-1.83, 12.01, 33.25], [4.87, 0.65, 31.22], [-1.84, 12.03, 29.18], [3.64, 3.29, 39.35], [5.53, 2.62, 37.32], [3.64, 3.3, 35.27], [5.54, 2.67, 33.23], [3.67, 3.32, 31.17], [5.56, 2.68, 29.04], [2.44, 5.97, 39.35], [4.33, 5.3, 37.32], [2.45, 5.98, 35.27], [4.35, 5.33, 33.19], [2.42, 5.99, 31.18], [4.32, 5.36, 29.19], [1.25, 8.64, 39.35], [3.14, 7.97, 37.32], [1.25, 8.65, 35.27], [3.13, 7.98, 33.21], [1.22, 8.65, 31.15], [3.16, 8.05, 29.15], [0.05, 11.32, 39.35], [1.94, 10.65, 37.32], [0.06, 11.32, 35.27], [1.95, 10.65, 33.23], [0.05, 11.32, 31.22], [1.98, 10.67, 29.18], [1.05, 1.96, 39.35], [2.94, 1.29, 37.32], [1.05, 1.96, 35.27], [2.95, 1.31, 33.22], [1.04, 2.01, 31.17], [2.93, 1.28, 29.24], [-0.14, 4.63, 39.35], [1.75, 3.96, 37.32], [-0.14, 4.64, 35.27], [1.75, 3.98, 33.21], [-0.09, 4.62, 31.05], [1.77, 3.88, 29.0], [5.03, 7.31, 39.35], [0.55, 6.64, 37.32], [5.03, 7.31, 35.27], [0.54, 6.63, 33.21], [-1.32, 7.33, 31.13], [0.58, 6.59, 29.09], [3.84, 9.98, 39.35], [-0.64, 9.31, 37.32], [3.84, 9.99, 35.27], [-0.64, 9.3, 33.24], [3.86, 9.99, 31.2], [-0.64, 9.32, 29.1]], "relaxed_positions_A": [[4.23, 3.01, 7.0], [-0.17, 4.43, 6.73], [2.26, 1.59, 6.73], [1.04, 3.01, 8.47], [5.28, 1.5, 8.6], [3.17, 4.52, 8.6], [5.27, 6.02, 8.51], [2.13, 1.57, 10.33], [-0.04, 4.45, 10.34], [4.23, 3.01, 10.45], [1.04, 3.01, 12.21], [3.16, 4.45, 12.27], [5.3, 1.57, 12.27], [6.37, 0.0, 14.0], [0.01, 4.47, 14.06], [2.08, 1.55, 14.06], [4.23, 3.01, 14.11], [5.36, 1.48, 15.84], [3.1, 4.54, 15.84], [1.04, 3.01, 15.9], [6.37, 0.0, 17.73], [2.05, 1.53, 17.78], [0.04, 4.49, 17.78], [3.19, 0.0, 19.52], [3.13, 4.56, 19.57], [5.33, 1.46, 19.57], [1.04, 3.01, 19.62], [-0.03, 4.58, 21.36], [2.12, 1.44, 21.36], [0.0, 0.0, 21.42], [3.18, -0.0, 23.22], [5.28, 1.43, 23.29], [3.17, 4.55, 23.26], [4.2, 2.99, 25.05], [2.14, 1.45, 25.11], [-0.08, 4.52, 25.05], [2.08, 5.99, 25.07], [3.18, 4.54, 26.84], [5.22, 1.52, 26.83], [-1.1, 6.03, 26.72], [-0.05, 9.03, 7.0], [1.92, 10.45, 6.73], [4.35, 7.61, 6.73], [3.13, 9.03, 8.47], [1.0, 7.52, 8.6], [-1.11, 10.53, 8.6], [3.18, 0.0, 8.51], [4.22, 7.59, 10.33], [2.05, 10.47, 10.34], [-0.05, 9.03, 10.45], [3.13, 9.03, 12.21], [-1.12, 10.47, 12.27], [1.02, 7.59, 12.27], [2.09, 6.02, 14.0], [2.1, 10.48, 14.06], [4.17, 7.57, 14.06], [-0.05, 9.03, 14.11], [1.08, 7.5, 15.84], [-1.18, 10.55, 15.84], [3.13, 9.03, 15.9], [2.09, 6.02, 17.73], [4.14, 7.54, 17.78], [2.13, 10.51, 17.78], [5.27, 6.02, 19.52], [-1.15, 10.58, 19.57], [1.05, 7.48, 19.57], [3.13, 9.03, 19.62], [2.06, 10.6, 21.36], [4.2, 7.46, 21.36], [2.09, 6.02, 21.42], [-1.1, 6.01, 23.19], [1.0, 7.46, 23.26], [-1.11, 10.6, 23.29], [-0.05, 9.02, 25.02], [4.22, 7.5, 25.04], [2.04, 10.54, 25.08], [-0.0, -0.0, 25.14], [-1.06, 10.5, 26.84], [0.97, 7.46, 26.79], [1.0, 11.98, 26.86], [4.84, 0.64, 39.36], [-1.83, 12.0, 37.33], [4.84, 0.64, 35.28], [-1.82, 12.02, 33.27], [4.86, 0.66, 31.26], [-1.82, 12.04, 29.25], [3.65, 3.31, 39.36], [5.54, 2.64, 37.33], [3.65, 3.32, 35.28], [5.54, 2.69, 33.25], [3.67, 3.33, 31.19], [5.56, 2.68, 29.08], [2.45, 5.98, 39.36], [4.34, 5.31, 37.33], [2.45, 5.99, 35.28], [4.36, 5.34, 33.21], [2.42, 6.0, 31.2], [4.33, 5.38, 29.22], [1.26, 8.66, 39.36], [3.15, 7.99, 37.33], [1.26, 8.67, 35.28], [3.14, 7.99, 33.24], [1.24, 8.66, 31.18], [3.18, 8.05, 29.18], [0.06, 11.33, 39.36], [1.95, 10.66, 37.33], [0.06, 11.34, 35.28], [1.96, 10.66, 33.27], [0.06, 11.32, 31.27], [1.98, 10.68, 29.21], [1.06, 1.97, 39.36], [2.95, 1.3, 37.33], [1.06, 1.98, 35.28], [2.95, 1.33, 33.25], [1.04, 2.03, 31.22], [2.92, 1.28, 29.27], [-0.14, 4.65, 39.36], [1.75, 3.98, 37.33], [-0.14, 4.65, 35.28], [1.76, 4.0, 33.24], [-0.1, 4.63, 31.1], [1.77, 3.89, 29.04], [5.04, 7.32, 39.36], [0.56, 6.65, 37.33], [5.04, 7.33, 35.28], [0.55, 6.63, 33.23], [-1.31, 7.34, 31.18], [0.57, 6.61, 29.12], [3.84, 10.0, 39.36], [-0.64, 9.33, 37.33], [3.85, 10.0, 35.28], [-0.63, 9.31, 33.26], [3.85, 10.0, 31.25], [-0.64, 9.36, 29.16]], "largest_force_eV_per_A": 0.014}, "notes_on_the_results": {"known_limit": "Against measurements of liquid metals on crystals with a gap, this method's works of separation did worse than predicting no change. They are those of ideal, clean faces, and can be many times the measured ones, above all on diamond, SiC and nitrides. Our DFT code often warns that a k-mesh, which is shifted off Γ, lacks the crystal's symmetry. For 107 bulk crystals with that warning, the HSE06 gaps were within 0.1 eV of VASP's. Its effect on the slabs is untested. ", "warnings": ["The Fermi level has reached r²SCAN's own conduction band, whose carriers hold it back, so the barriers are less sure. The edges are read just behind the relaxed atoms."]}, "run_times": ["structure search with the learned potential PET-MAD and D3 (134 atoms): 131 s on 16 vCPUs (AMD EPYC).", "r²SCAN+rVV10 potentials and edges of a bulk crystal in our DFT code (20 atoms): 6 s on 16 vCPUs (AMD EPYC).", "HSE06 band edges of a bulk crystal in our DFT code (20 atoms): 10 s on 60 vCPUs (AMD EPYC).", "r²SCAN+rVV10 relaxation of a slab in our DFT code, 3 runs (54 to 134 atoms): 52 to 414 s each on 16 vCPUs (AMD EPYC, Intel Xeon).", "r²SCAN+rVV10 single point of a slab in our DFT code (134 atoms): 211 s on 60 vCPUs (AMD EPYC).", "r²SCAN+rVV10 single point of a slab in our DFT code, 2 runs (54 to 80 atoms): 129 to 194 s each on 16 vCPUs (Intel Xeon)."]}